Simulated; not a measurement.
{"reaction": "Ru(chd)(CO)2 + PH3 → RuH(PH2)(chd)(CO)2", "what": "Oxidative addition in the gas: the metal inserts into the P–H bond of PH3.", "abbreviations": {"chd": "1,3-cyclohexadiene, C6H8"}, "about": "One reaction of two uncharged molecules in the gas. The first is a precursor for atomic layer or chemical vapour deposition, a fragment of one or the product of its earlier exchanges, and the other a co-reactant, etchant, by-product or radical that it may meet. Such reactions run where doses overlap, and are only analogues of those on a surface. The reaction was listed by rule, so the same pair may react faster in another way, and its molecules may never have been made. Each is taken as a monomer, though some, such as BH3 and many of Al's, dimerise. Formulas show which atoms are joined, and no multiple bonds.", "method": {"program": "PySCF 2.15.1, in Gaussian basis sets with density fitting. Elements beyond Kr have scalar-relativistic core potentials, and lighter ones no relativity.", "search": "The learned potential OrbMol-v2 searched each molecule's shapes, conformers and spins. It sought the path from random guesses with the bonds half made, and by drawing the free molecules together, and followed each saddle down on both sides. Isomers of one complex are taken to interconvert freely.", "structures": "The lowest few forms of each molecule and the lowest path's saddles were relaxed in ωB97X-D3(BJ), in def2-TZVP with def2-SVP on C and H. So were that path's intermediates, and the reactants' complex and the deepest one where the potential binds them by over 34 kJ/mol, in one whole spin. That functional also gave the harmonic vibrations (by finite differences), the dipoles, the Mayer bond orders and the Hirshfeld charges, whose free atoms are spherical, spin-restricted Hartree–Fock ones.", "energies": "Single points on those structures in def2-TZVPD, with no counterpoise correction. ωB97M-V is the main method, and each molecule has the spin that is lowest in it. Open shells are unrestricted, and so is a singlet saddle, pair's complex or molecule with a partly filled d shell, where ωB97X-D3(BJ) finds that lower. Those states were tested for stability only in that functional, from which the others start. The d⁰ molecules of Cr, Ru and Os were tested too, unless a doubt says otherwise, but are taken as open shells only where all four functionals prefer that by 8 kJ/mol or more, since exact exchange favours it. Other singlet molecules are restricted and untested. r²SCAN has no exact exchange, and usually puts barriers too low. Spin–orbit coupling is left out, but for the levels of free O, OH and halogen atoms, which are from separate first-order PBE0 runs in our DFT code.", "thermal_terms": "Ideal gases at 1 bar, of rigid rotors with unscaled harmonic vibrations, each in one conformer. The entropy of modes under about 100 cm⁻¹ is damped by Grimme's formula. All the methods share these terms.", "rates": "Transition-state theory from the free reactants over each saddle, with Eckart's tunnelling. That is in series with their meeting, as hard spheres 5 Å across, and with the products' parting, by detailed balance with such a meeting (or for a single product, with its falling apart at kT/h). They're forward rates, in the limit of high pressure, with any complex in a steady state. An error of 10 kJ/mol changes one eightfold at 300 °C. The shared entropies' error can be tenfold too, and isn't in the spread."}, "known_errors": ["Against measurements on small molecules, ωB97M-V missed three of our five marks. Its reaction enthalpies are off by 7 kJ/mol on average (8%) in 27 cases with no transition metal, which passed, and by 20 (24%) in 14 with one, which missed. Its 16 rates of abstraction are off threefold on average, which passed. Its 12 other rates are off twentyfold, and their changes between like cases by 106%, which missed. The worst are its only two of transition metals: Ti(NMe2)4 with NH3 is ten million times too slow, for no known reason, and Fe(CO)4 with H2, which changes spin, 20,000 times too fast. Its 20 activation energies are off by 7 kJ/mol (42%), which missed. In that order CCSD(T), which lacks that Ti case, is off by 6%, 16%, elevenfold, eightfold and 21%. Four more cases have no calculated rate. Nearly all the rates are of silanes and germanes, and none is of Mo, W, Ru, Rh or Ir, nor of an exchange between centres, a silylation, an addition to an oxo or a transfer of O.", "In 47 random cases with a rate, most of them small, a separate search from other random starts gave one over ten times higher in 1 (2%), by 300,000 times, and over ten times lower in 2.", "DFT refines only the potential's lowest saddle for a stage, unless that fails. "], "molecules": {"Ru(chd)(CO)2": {"spin": "singlet", "charges_e": ["Ru +0.30"], "dipole_D": 2.56, "symmetry_number": 1}, "PH3": {"spin": "singlet", "reacting_bonds": ["P–H 1.42 Å, order 0.98"], "charges_e": ["P +0.02"], "dipole_D": 0.72, "symmetry_number": 3}, "RuH(PH2)(chd)(CO)2": {"spin": "singlet", "reacting_bonds": ["Ru–P 2.47 Å, order 0.83", "Ru–H 1.61 Å, order 0.74"], "charges_e": ["Ru +0.28"], "dipole_D": 3.3, "symmetry_number": 1}}, "the_parted_bond_in_the_product": "P–H 3.98 Å, order 0.00", "reaction_enthalpy_at_298_K_kJ_mol": {"ωB97M-V": -77.6, "PW6B95-D3(BJ)": -68.0, "PBE0-D3(BJ)": -78.8, "r²SCAN-D4": -76.0, "range": "10.8 kJ/mol, 14% of their mean size", "signs": "agree"}, "of_which_zero_point_kJ_mol": 8.8, "reaction_entropy_at_298_K_J_mol_K": -164.1, "ωB97M-V_reaction_free_energy_at_1_bar_kJ_mol": {"100 °C": -16.3, "200 °C": 0.0, "300 °C": 16.1, "400 °C": 32.0}, "paths": [{"whole_spin": "singlet", "tries": 200, "path": "The lowest found. A lower one may exist.", "stages": [{"no_barrier": "On the potential the free reactants can fall together into an intermediate with both the old and the new bonds with no barrier. ωB97X-D3(BJ) single points at 17 places on that approach, from +4 to -81 kJ/mol over those molecules in their lowest spins, show none over 4 kJ/mol, though one between two of them wouldn't show, and that functional and basis tend to bind more than ωB97M-V does."}, {"imaginary_mode_cm-1": "281i", "enthalpy_over_the_free_reactants_at_298_K_kJ_mol": {"ωB97M-V": -57.1, "PW6B95-D3(BJ)": -44.8, "PBE0-D3(BJ)": -58.4, "r²SCAN-D4": -55.4, "range": "13.6 kJ/mol, 25% of their mean size", "signs": "agree"}, "of_which_zero_point_kJ_mol": 4.9, "entropy_at_298_K_J_mol_K": -162.6, "parting": ["P–H 2.05 Å, order 0.24"], "forming": ["Ru–P 2.45 Å, order 0.80", "Ru–H 1.61 Å, order 0.64"], "charge_on_the_first_reactants_atoms_e": 0.18, "structure_Å": "Ru 0.00 0.00 0.00; C 0.70 1.08 1.73; H 1.41 0.62 2.41; C -0.71 0.86 1.86; H -1.11 0.21 2.63; C -1.52 1.40 0.81; H -2.57 1.10 0.80; C -1.23 2.80 0.28; H -1.72 2.92 -0.70; H -1.71 3.54 0.95; C 0.28 3.06 0.17; H 0.58 3.90 0.82; H 0.55 3.35 -0.86; C 1.08 1.83 0.57; H 2.15 1.88 0.36; C 1.51 -1.11 -0.35; O 2.42 -1.77 -0.54; C -0.20 0.68 -1.82; O -0.36 1.06 -2.88; P -1.77 -1.55 -0.70; H -0.43 -1.30 0.84; H -1.25 -2.84 -0.45; H -2.59 -1.57 0.46"}], "lowest_complexes_found": [{"what": "the reactants' complex", "enthalpy_over_the_free_reactants_at_298_K_kJ_mol": {"ωB97M-V": -148.8, "PW6B95-D3(BJ)": -142.6, "PBE0-D3(BJ)": -156.7, "r²SCAN-D4": -150.1, "range": "14.1 kJ/mol, 9% of their mean size", "signs": "agree"}, "entropy_at_298_K_J_mol_K": -158.4, "parting": ["P–H 1.41 Å, order 0.93"], "forming": ["Ru–P 2.26 Å, order 0.85", "Ru–H 3.18 Å, order 0.00"], "charge_on_the_first_reactants_atoms_e": -0.14}, {"what": "an intermediate with both the old and the new bonds", "enthalpy_over_the_free_reactants_at_298_K_kJ_mol": {"ωB97M-V": -66.6, "PW6B95-D3(BJ)": -61.1, "PBE0-D3(BJ)": -74.2, "r²SCAN-D4": -71.5, "range": "13.1 kJ/mol, 19% of their mean size", "signs": "agree"}, "entropy_at_298_K_J_mol_K": -153.3, "parting": ["P–H 1.57 Å, order 0.62"], "forming": ["Ru–P 2.53 Å, order 0.51", "Ru–H 1.76 Å, order 0.32"], "charge_on_the_first_reactants_atoms_e": 0.03}]}], "rates": {"°C": [100, 200, 300, 400], "log10_rate_constant_cm3_per_molecule_and_s": {"ωB97M-V": [-9.4, -9.4, -9.7, -10.1], "PW6B95-D3(BJ)": [-9.5, -9.9, -10.5, -11.0], "PBE0-D3(BJ)": [-9.4, -9.4, -9.6, -10.0], "r²SCAN-D4": [-9.4, -9.4, -9.7, -10.2], "range": [0.1, 0.5, 0.9, 1.0]}, "ωB97M-V_log10_chance_per_collision": [0.0, -0.1, -0.4, -0.8], "ωB97M-V_limited_at_300_°C_by": "a saddle", "ωB97M-V_tunnelling_factor_at_the_highest_saddle": [1.0, 1.0, 1.0, 1.0]}, "doubts": ["A single product has to lose its energy in collisions, so at a reactor's low pressure the rate can be far lower, or the product may fall apart in another way.", "Some of these results are doubtful; see the notes after them."], "notes_on_the_results": {"doubts": ["In ωB97X-D3(BJ) RuH(PH2)(chd)(CO)2 has a singlet form at least 46 kJ/mol lower, in which a new C–H bond has formed, so it may not last.", "Its highest saddle lies below the free reactants in electronic energy, where transition-state theory overstates the rate.", "At 100 °C and 1 bar a complex's free energy in ωB97M-V is 73 kJ/mol under both the free reactants' and the products'. So once collisions have cooled it the pair can be held there, and the products may come far more slowly than this rate, which counts only free reactants.", "The product's values are for its lowest isomer, whose new ligands are 154° apart. The path may end in a higher isomer that has them side by side, and no way between the two was sought."]}, "run_times": ["search over shapes, conformers and spins, with the learned potential OrbMol-v2, 3 runs (4 to 23 atoms): 14 to 167 s each on 4 vCPUs (AMD EPYC, Intel Xeon).", "ωB97X-D3(BJ) relaxations and vibrations, and single points in four functionals, in PySCF (19 atoms): 1,998 s on 8 vCPUs (AMD EPYC).", "ωB97X-D3(BJ) relaxations and vibrations, and single points in four functionals, in PySCF (4 atoms): 21 s on 4 vCPUs (AMD EPYC).", "ωB97X-D3(BJ) relaxations and vibrations, and single points in four functionals, in PySCF (23 atoms): 7,912 s on 16 vCPUs (AMD EPYC).", "search for a reaction's path, with the learned potential OrbMol-v2, 2 runs (23 atoms): 408 to 1,079 s each on 16 vCPUs (AMD EPYC, Intel Xeon).", "ωB97X-D3(BJ) single points along a path, in PySCF (23 atoms): 775 s on 16 vCPUs (Intel Xeon).", "ωB97X-D3(BJ) saddle search and vibrations, and single points in four functionals, in PySCF (23 atoms): 2,593 s on 16 vCPUs (AMD EPYC).", "ωB97X-D3(BJ) relaxation of a complex, its vibrations, and single points in four functionals, in PySCF, 2 runs (23 atoms): 2,373 to 2,508 s each on 16 vCPUs (AMD EPYC)."]}